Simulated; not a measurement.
{"material": "Fd-3m CoAl₂O₄(100) on Fm-3m LiF(100)", "family": "junctions of semiconductors and insulators", "design": {"substrate": "LiF", "film": "CoAl2O4", "fit": 1}, "method": "One abrupt interface between two stoichiometric slabs in vacuum, at 0 K, with the film strained to the substrate. Indices are on the axes of each space group's standard setting. Each crystal was relaxed beforehand in r²SCAN+rVV10 in VASP. The learned potential PET-MAD ranked its faces and endings, and with D3 chose the arrangement, and but for magnetic metals and some other magnets set the film's thinning and inner displacements and each slab's far face, which DFT holds as they are. r²SCAN+rVV10 in our DFT code (PAW, 480 eV, dipole correction) relaxed up to 6 Å on each side of the interface, and the same atoms of each slab alone, for up to three pairs of endings. The values are those of the pair with the highest work of separation less the cost of its two cuts, which is the potential's less what the bare slabs gain in DFT. Band edges are those of the unstrained bulk crystals in HSE06, plus any spin–orbit shift from r²SCAN in VASP, lined up by the atoms' potentials in each slab's middle, and followed to the interface along any field there.", "check_against_measurements": {"summary": "The valence offsets were compared with published measurements on 103 pairs, whatever face was measured, and the conduction offsets on 40, many of them derived from measured gaps. They were 0.91 and 0.93 eV off (root mean square). Half of the valence offsets were within 0.38 eV, but 19 missed by over 1 eV, and the worst by 3.9 eV. Sorted afterwards, those with a face that is said to be made neutral by a partly filled plane, or with a warning of a field, did no better than predicting no change, and those with a gap of over 6 eV were about 1.2 eV off. The work and the dipole are unchecked. About a fifth of the library was added after this comparison: most of its magnets, ordered alloys and semimetals, every crystal of over 24 atoms, and those with Pr, Nd or a noble gas.", "properties": {"valence offset": {"bar": "missed, with a mean error in a change of 0.92 eV, against a bar of 0.35 and 1.76 for predicting no change", "least_change_taken_as_resolved": "0.95 eV"}, "conduction offset": {"bar": "missed, with a mean error in a change of 0.70 eV, against a bar of 0.35 and 1.42 for predicting no change", "least_change_taken_as_resolved": "0.95 eV"}}}, "known_limit": "Our DFT code often warns that a k-mesh, which is shifted off Γ, lacks the crystal's symmetry. For 107 bulk crystals with that warning, the HSE06 gaps were within 0.1 eV of VASP's. Its effect on the slabs is untested.", "warnings": ["HSE06 can miss a magnet's gap by over 1 eV. It makes those of iron(III)'s and chromium(III)'s oxides too wide, and those of manganese(II)'s compounds too narrow.", "Nothing tests how far the two crystals would react in time, or whether this interface could be grown. Other faces, endings or oxygen contents can give very different values."], "caution": "Some of these results are doubtful; see the notes after them.", "substrate": {"formula": "LiF", "space_group": "Fm-3m", "lattice_lengths_A": [3.966, 3.966, 3.966], "face": "(100)", "cells_in_the_ending": 1, "outer_planes_before_relaxing": "LiF, LiF at 2.0 Å", "on_the_relaxed_bare_face": "each element's outermost atom lies at a depth of 0.0 Å for F and 0.1 Å for Li", "hse06_gap_eV": 11.85, "r2scan_rvv10_gap_without_spin_orbit_coupling_eV": 10.43, "spin_orbit_coupling_included": false, "bare_ionisation_energy_eV": 9.3, "bare_electron_affinity_eV": -2.55}, "film": {"formula": "CoAl2O4", "space_group": "Fd-3m", "lattice_lengths_A": [8.068, 8.068, 8.068], "face": "(100)", "cells_in_the_ending": 1, "outer_planes_before_relaxing": "AlO₂, Co at 1.1 Å, Al₂O₄ at 2.1 Å (the cut goes through a plane of Al₂O₄, and leaves it partly filled, with AlO₂)", "on_the_relaxed_bare_face": "each element's outermost atom lies at a depth of 0.0 Å for O, 0.7 Å for Al and 1.1 Å for Co", "space_group_note": "The group is that without the spins. The cell was relaxed in a magnetic order of lower symmetry.", "note": "The lattice lengths are the unstrained crystal's, and the bare levels the strained film's.", "hse06_gap_eV": 5.09, "r2scan_rvv10_gap_without_spin_orbit_coupling_eV": 2.26, "spin_orbit_coupling_included": false, "bare_ionisation_energy_eV": 8.0, "bare_electron_affinity_eV": 2.91}, "fit": "1 cell of CoAl₂O₄(100) on 4 of LiF(100), with [01-1] along [011], in 31.5 Å² and 135 atoms; the film is strained by −1.7% and −1.7% in the plane and +1.9% along its normal", "values": {"valence_offset_eV": 2.03, "conduction_offset_eV": -4.73, "work_of_separation_J_per_m2": 0.78, "shortest_distance_across_A": 1.76, "interface_dipole_eV": 0.73, "alignment": "straddling (type I), with the lower conduction edge in CoAl₂O₄ and the higher valence edge in CoAl₂O₄"}, "standard_errors": {}, "definitions": {"valence_offset_eV": "The film's valence edge less the substrate's.", "conduction_offset_eV": "The film's conduction edge less the substrate's.", "work_of_separation_J_per_m2": "The energy to part the interface into two relaxed slabs, with the film still strained.", "shortest_distance_across_A": "The shortest distance between an atom of the substrate and one of the film.", "interface_dipole_eV": "How far joining raises the film's levels against the substrate's, from where a common vacuum level puts them."}, "search": ["the learned potential PET-MAD, with D3's dispersion, relaxed 32 placings of 2 pairs of endings, and has a work of separation of 0.94 J/m² for this one", "LiF ends, before relaxing and in one cell of its face, in LiF, LiF at 2.0 Å", "CoAl₂O₄ ends, before relaxing and in one cell of its face, in AlO₂, Co at 1.1 Å, Al₂O₄ at 2.1 Å (the cut goes through a plane of Al₂O₄, and leaves it partly filled, with AlO₂)", "the potential has no spin, and was given Zn in place of Co"], "other_endings": ["in the same DFT with CoAl₂O₄ ending in another arrangement of the same planes, which ranks 0.09 J/m² behind: valence offset +2.83 eV, conduction offset −3.93 eV, dipole +1.53 eV and work of separation 0.68 J/m², with a bare ionisation energy of 8.00 eV for CoAl₂O₄ and Al–F nearest across (its joined cell's furthest atom, of Li, moved 0.57 Å)"], "bonding": "shortest distance across 1.76 Å (Al–F, the film's atom first); contacts within 1.17 times their covalent radii and 0.7 Å of both atoms' shortest: Al–F 3.2 per nm² at 1.76 Å, O–Li 6.4 per nm² at 1.88 Å", "magnetism": ["bulk CoAl₂O₄ is antiferromagnetic, with 2.6 µB on Co, which came lowest from 2 collinear starts in VASP's r²SCAN before it was relaxed, by 16 meV for each magnetic atom; longer and non-collinear orders weren't tried, and the real crystal's may differ", "in our DFT code's spheres, which differ from VASP's, its magnetic atoms nearest the interface have 2.3 µB on Co, against 2.4 µB on Co at the bare face; inside the slab they have 2.4 µB on Co", "CoAl₂O₄'s cells are counted as magnetic ones, and its slab's moments needn't cancel", "with spins started as in the bulk, the joined cell has 3.0 µB, and its parts 3.0"], "moments_of_the_structures_atoms_bohr_magnetons": [0.0, 0.0, -0.0, 0.0, 0.0, -0.0, 0.0, 0.0, -0.0, 0.0, -0.0, -0.0, 0.0, -0.0, 0.0, 0.0, 0.0, 0.0, 0.0, 0.0, -0.0, -0.0, 0.0, 0.0, 0.0, -0.0, 0.0, -0.0, 0.0, -0.0, 0.0, 0.0, 0.0, 0.0, 0.0, 0.0, -0.0, 0.0, -0.0, 0.0, 0.0, 0.0, 0.0, -0.0, -0.0, -0.0, -0.0, -0.0, 0.0, 0.0, -0.0, 0.0, 0.0, -0.0, 0.0, -0.0, 0.0, -0.0, 0.0, -0.0, 0.0, 0.0, 0.0, -0.0, 0.0, -0.0, 0.0, 0.0, -0.0, 0.0, 0.0, -0.0, 0.05, 0.11, 0.0, 2.38, -0.05, -0.06, -0.0, -0.0, 0.04, 0.05, -2.41, 0.05, 0.06, -0.0, -0.0, -0.06, -0.06, 2.4, -0.06, -0.06, 0.0, 0.0, 0.06, 0.06, -2.41, 0.06, 0.06, -0.0, 0.0, -0.06, -0.06, 2.41, -0.06, -0.06, 0.0, 0.0, 0.06, 0.06, -2.41, 0.06, 0.06, 0.0, 0.0, -0.06, -0.06, 2.4, -0.05, -0.05, -0.0, -0.0, 0.05, 0.05, -2.4, 0.04, 0.04, 0.0, 0.0, -0.04, -0.07, 2.3, 0.0, 0.1, 0.1], "structure": {"cell_A": [[5.609, 0.0, 0.0], [0.0, 5.609, 0.0], [0.0, 0.0, 50.4]], "symbols": "Li F Li F Li F Li F Li F Li F Li F Li F Li F Li F Li F Li F Li F Li F Li F Li F Li F Li F Li F Li F Li F Li F Li F Li F Li F Li F Li F Li F Li F Li F Li F Li F Li F Li F Li F Li F O O Al Co O O Al Al O O Co O O Al Al O O Co O O Al Al O O Co O O Al Al O O Co O O Al Al O O Co O O Al Al O O Co O O Al Al O O Co O O Al Al O O Co Al O O", "substrate_atoms": 72, "positions_from_the_learned_potential_A": [[0.0, 5.61, 6.69], [1.41, 1.4, 6.61], [1.41, 1.4, 8.62], [0.0, 5.61, 8.63], [0.0, 0.0, 10.62], [1.4, 1.4, 10.62], [1.4, 1.4, 12.6], [0.0, 0.0, 12.6], [0.0, 0.0, 14.59], [1.4, 1.4, 14.59], [1.4, 1.4, 16.57], [0.0, 0.0, 16.57], [5.59, 0.0, 18.56], [1.4, 1.41, 18.57], [1.4, 1.36, 20.59], [0.01, 5.58, 20.55], [5.43, 0.17, 22.82], [1.4, 1.29, 22.44], [0.0, 2.8, 6.69], [1.41, 4.21, 6.61], [1.41, 4.21, 8.62], [0.0, 2.8, 8.63], [-0.0, 2.8, 10.62], [1.4, 4.21, 10.62], [1.4, 4.21, 12.6], [-0.0, 2.8, 12.6], [-0.0, 2.8, 14.59], [1.4, 4.21, 14.59], [1.4, 4.21, 16.57], [-0.0, 2.8, 16.57], [5.6, 2.8, 18.57], [1.4, 4.21, 18.52], [1.4, 4.23, 20.38], [0.04, 2.85, 20.6], [5.57, 2.7, 22.61], [1.38, 3.5, 23.82], [2.81, 5.61, 6.69], [4.21, 1.4, 6.61], [4.21, 1.4, 8.62], [2.81, 5.61, 8.63], [2.8, -0.0, 10.62], [4.21, 1.4, 10.62], [4.21, 1.4, 12.6], [2.8, -0.0, 12.6], [2.8, -0.0, 14.59], [4.21, 1.4, 14.59], [4.21, 1.4, 16.57], [2.8, -0.0, 16.57], [2.81, 0.0, 18.56], [4.21, 1.41, 18.58], [4.2, 1.4, 20.56], [2.79, 5.58, 20.55], [2.98, 0.16, 22.8], [4.2, 1.49, 22.48], [2.81, 2.8, 6.69], [4.21, 4.21, 6.61], [4.21, 4.21, 8.62], [2.81, 2.8, 8.63], [2.8, 2.8, 10.62], [4.21, 4.21, 10.62], [4.21, 4.21, 12.6], [2.8, 2.8, 12.6], [2.8, 2.8, 14.59], [4.21, 4.21, 14.59], [4.21, 4.21, 16.57], [2.8, 2.8, 16.57], [2.81, 2.8, 18.57], [4.21, 4.2, 18.56], [4.21, 4.22, 20.64], [2.76, 2.85, 20.6], [2.82, 2.69, 22.62], [4.21, 4.2, 22.55], [2.56, 1.22, 43.23], [4.02, 4.07, 43.79], [3.32, 2.73, 43.1], [4.04, 5.46, 42.57], [2.73, 2.91, 41.41], [0.28, 2.73, 41.57], [1.52, 1.33, 41.53], [1.36, 4.14, 41.17], [0.16, 5.57, 41.41], [2.67, 5.5, 41.13], [4.39, 2.82, 40.33], [1.34, 4.35, 39.36], [1.4, 1.25, 39.47], [2.8, 0.01, 39.29], [5.6, 0.04, 39.31], [4.21, 1.28, 39.17], [4.22, 4.36, 39.16], [1.41, 2.75, 38.26], [5.48, 0.0, 37.39], [2.94, 0.04, 37.39], [4.21, 4.22, 37.25], [4.21, 1.42, 37.25], [2.94, 2.84, 37.1], [5.48, 2.81, 37.1], [1.41, 0.02, 36.22], [4.19, 1.56, 35.33], [4.23, 4.09, 35.33], [0.0, 2.82, 35.19], [2.81, 2.82, 35.19], [1.42, 4.09, 35.05], [1.39, 1.56, 35.05], [4.21, 0.02, 34.16], [2.67, 2.81, 33.28], [0.14, 2.84, 33.28], [1.4, 1.42, 33.13], [1.41, 4.22, 33.14], [0.14, 0.04, 32.99], [2.67, 0.0, 32.99], [4.21, 2.82, 32.11], [1.39, 4.36, 31.22], [1.42, 1.28, 31.22], [2.81, 0.02, 31.08], [0.0, 0.02, 31.08], [4.23, 1.28, 30.94], [4.19, 4.36, 30.94], [1.41, 2.82, 30.09], [5.48, 0.01, 29.14], [2.94, 0.02, 29.14], [4.21, 4.24, 29.03], [4.21, 1.41, 29.04], [2.95, 2.85, 28.94], [5.47, 2.85, 28.94], [1.4, 0.03, 27.91], [4.21, 1.58, 27.11], [4.21, 4.03, 27.07], [0.03, 2.79, 27.1], [2.78, 2.79, 27.1], [1.4, 4.05, 26.65], [1.41, 1.66, 26.95], [4.21, 0.04, 25.8], [1.4, 4.85, 24.95], [0.02, 0.12, 24.68], [2.8, 0.09, 24.66]], "relaxed_positions_A": [[0.0, 5.61, 6.69], [1.41, 1.4, 6.61], [1.41, 1.4, 8.62], [0.0, 5.61, 8.63], [0.0, 0.0, 10.62], [1.4, 1.4, 10.62], [1.4, 1.4, 12.6], [0.0, 0.0, 12.6], [0.0, 0.0, 14.59], [1.4, 1.4, 14.59], [1.4, 1.4, 16.57], [0.0, 0.0, 16.57], [5.6, 0.0, 18.56], [1.4, 1.4, 18.57], [1.4, 1.36, 20.58], [0.01, 5.58, 20.55], [5.43, 0.16, 22.8], [1.4, 1.29, 22.45], [0.0, 2.8, 6.69], [1.41, 4.21, 6.61], [1.41, 4.21, 8.62], [0.0, 2.8, 8.63], [0.0, 2.8, 10.62], [1.4, 4.21, 10.62], [1.4, 4.21, 12.6], [0.0, 2.8, 12.6], [0.0, 2.8, 14.59], [1.4, 4.21, 14.59], [1.4, 4.21, 16.57], [0.0, 2.8, 16.57], [5.6, 2.8, 18.57], [1.4, 4.21, 18.52], [1.4, 4.23, 20.38], [0.04, 2.84, 20.59], [5.58, 2.71, 22.6], [1.39, 3.53, 23.78], [2.81, 5.61, 6.69], [4.21, 1.4, 6.61], [4.21, 1.4, 8.62], [2.81, 5.61, 8.63], [2.8, 0.0, 10.62], [4.21, 1.4, 10.62], [4.21, 1.4, 12.6], [2.8, 0.0, 12.6], [2.8, 0.0, 14.59], [4.21, 1.4, 14.59], [4.21, 1.4, 16.57], [2.8, 0.0, 16.57], [2.82, 0.0, 18.56], [4.21, 1.41, 18.58], [4.21, 1.39, 20.56], [2.79, 5.58, 20.55], [2.98, 0.15, 22.78], [4.2, 1.48, 22.48], [2.81, 2.8, 6.69], [4.21, 4.21, 6.61], [4.21, 4.21, 8.62], [2.81, 2.8, 8.63], [2.8, 2.8, 10.62], [4.21, 4.21, 10.62], [4.21, 4.21, 12.6], [2.8, 2.8, 12.6], [2.8, 2.8, 14.59], [4.21, 4.21, 14.59], [4.21, 4.21, 16.57], [2.8, 2.8, 16.57], [2.81, 2.8, 18.57], [4.21, 4.2, 18.56], [4.21, 4.22, 20.63], [2.76, 2.84, 20.59], [2.82, 2.71, 22.6], [4.21, 4.18, 22.54], [2.56, 1.22, 43.26], [4.02, 4.07, 43.82], [3.32, 2.74, 43.13], [4.04, 5.46, 42.59], [2.73, 2.91, 41.44], [0.28, 2.74, 41.6], [1.52, 1.33, 41.56], [1.36, 4.14, 41.2], [0.16, 5.57, 41.43], [2.67, 5.5, 41.15], [4.39, 2.82, 40.36], [1.34, 4.35, 39.39], [1.39, 1.26, 39.5], [2.8, 0.01, 39.32], [5.6, 0.04, 39.33], [4.21, 1.29, 39.2], [4.21, 4.36, 39.19], [1.4, 2.76, 38.29], [5.47, 0.0, 37.42], [2.94, 0.04, 37.42], [4.21, 4.23, 37.27], [4.21, 1.42, 37.27], [2.94, 2.84, 37.13], [5.47, 2.81, 37.13], [1.4, 0.02, 36.25], [4.19, 1.56, 35.36], [4.23, 4.09, 35.36], [0.0, 2.83, 35.22], [2.81, 2.83, 35.22], [1.42, 4.09, 35.08], [1.39, 1.56, 35.08], [4.21, 0.02, 34.19], [2.67, 2.81, 33.31], [0.14, 2.84, 33.3], [1.4, 1.42, 33.16], [1.4, 4.23, 33.16], [0.14, 0.04, 33.02], [2.67, 0.0, 33.02], [4.21, 2.83, 32.13], [1.39, 4.36, 31.25], [1.42, 1.29, 31.25], [2.81, 0.02, 31.11], [0.0, 0.02, 31.11], [4.23, 1.29, 30.96], [4.19, 4.36, 30.96], [1.4, 2.83, 30.1], [5.49, 0.02, 29.17], [2.93, 0.02, 29.17], [4.21, 4.25, 29.04], [4.21, 1.41, 29.05], [2.96, 2.85, 28.96], [5.46, 2.85, 28.95], [1.41, 0.01, 27.91], [4.21, 1.58, 27.14], [4.21, 4.03, 27.09], [0.02, 2.79, 27.11], [2.79, 2.79, 27.11], [1.4, 4.03, 26.63], [1.41, 1.66, 26.97], [4.21, 0.04, 25.83], [1.4, 4.84, 24.94], [0.0, 0.11, 24.66], [2.81, 0.08, 24.65]], "largest_force_eV_per_A": 0.034}, "notes_on_the_results": {"warnings": ["CoAl₂O₄'s bare levels, and so the dipole, are those of its partly filled plane, and may be far from a real surface's. So may the line-up, where the crystals hardly bond.", "The joined cell has rearranged, moving an atom of F in LiF by 1.4 Å, and another search could end elsewhere.", "The crystals have begun to react or mix, and the values include that. These atoms have lost at least half of their shortest bonds to their own crystal, and are bonded to the other: 1 F of LiF (from Li to Al).", "Alone, the slab of CoAl₂O₄ has rearranged, moving an atom of O by 1.7 Å. Its bare levels are that slab's, and the work is measured against it."]}, "run_times": ["structure search with the learned potential PET-MAD and D3 (135 atoms): 337 s on 16 vCPUs (AMD EPYC).", "r²SCAN+rVV10 potentials and edges of a bulk crystal in our DFT code, 2 runs (2 to 14 atoms): 4 to 10 s each on 16 vCPUs (AMD EPYC).", "HSE06 band edges of a bulk crystal in our DFT code, 2 runs (2 to 14 atoms): 4 to 35 s each on 16 vCPUs (AMD EPYC).", "r²SCAN+rVV10 relaxation of a slab in our DFT code, 5 runs (63 to 135 atoms): 58 to 971 s each on 16 vCPUs (AMD EPYC, Intel Xeon).", "r²SCAN+rVV10 single point of a slab in our DFT code, 5 runs (63 to 135 atoms): 27 to 429 s each on 16 vCPUs (AMD EPYC, Intel Xeon)."]}